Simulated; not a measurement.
{"formula": "La9Mg5Ni4", "space_group": "P4/mmm", "property": "Bader charges", "method": {"name": "r²SCAN, with Bader's analysis of the density", "program": "our DFT code", "known_error": "In our tests on over 100 crystals, our DFT code's and VASP's mean charges of an element differed by 0.01 e in the median, and by about 0.3 e at most, in perchlorates, where our DFT code's match a calculation with all the electrons."}, "notes": ["Sites are numbered by element in the order of the structure's list, and are given only where an element's atoms differ by 0.05 e or more.", "A Bader charge is not an oxidation state: in a salt it's usually smaller, and in an alloy it also counts how the atoms share the space.", "Our own script averages the atoms' charges, and gives any maximum of the density on a bond between two like atoms of a non-metal or metalloid to those atoms.", "Electrons between the atoms, as in an electride, count as an atom's unless the density has a maximum there."], "values": {"mean_charges_e": {"La": 0.89, "Mg": -0.26, "Ni": -1.69}, "charges_of_unlike_sites_e": {"La1": 0.71, "La2": 0.77, "La3": 1.05, "Mg1": -0.56, "Mg2": -0.18}, "mean_basin_volumes_Å3": {"La": 28.3, "Mg": 27.1, "Ni": 26.9}}, "structure": {"cell": {"a": 11.339, "c": 3.868}, "sites": [["La", "1a", 0, 0, 0], ["La", "4k", 0.319, 0.319, 0.5], ["La", "4m", 0.2811, 0, 0.5], ["Mg", "1c", 0.5, 0.5, 0], ["Mg", "4n", 0.1416, 0.5, 0], ["Ni", "4j", 0.1915, 0.1915, 0]], "relaxed_in": "r²SCAN", "starting_structure": "a guess, made by putting other elements into another crystal's structure, and relaxing or resizing it with learned potentials"}, "ground_state": {"method": "r²SCAN", "program": "our DFT code", "energy_above_hull_meV_per_atom": 28, "magnetic_order": "none"}, "run_times": {"this_property": ["Our DFT code, r²SCAN single point with Bader charges (18 atoms, 162 k-points): 49 s on 4 vCPUs (AMD EPYC)."]}}